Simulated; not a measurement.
{"material": "Fd-3m Ge(110) on Pnma La₂TiO₅(001)", "family": "junctions of semiconductors and insulators", "design": {"substrate": "La2TiO5", "film": "Ge", "fit": 1}, "method": "One abrupt interface between two stoichiometric slabs in vacuum, at 0 K, with the film strained to the substrate. Indices are on the axes of each space group's standard setting. Each crystal was relaxed beforehand in r²SCAN+rVV10 in VASP. The learned potential PET-MAD ranked its faces and endings, and with D3 chose the arrangement, and but for magnetic metals and some other magnets set the film's thinning and inner displacements and each slab's far face, which DFT holds as they are. r²SCAN+rVV10 in our DFT code (PAW, 480 eV, dipole correction) relaxed up to 6 Å on each side of the interface, and the same atoms of each slab alone, for up to three pairs of endings. The values are those of the pair with the highest work of separation less the cost of its two cuts, which is the potential's less what the bare slabs gain in DFT. Band edges are those of the unstrained bulk crystals in HSE06, plus any spin–orbit shift from r²SCAN in VASP, lined up by the atoms' potentials in each slab's middle, and followed to the interface along any field there.", "check_against_measurements": {"summary": "The valence offsets were compared with published measurements on 103 pairs, whatever face was measured, and the conduction offsets on 40, many of them derived from measured gaps. They were 0.91 and 0.93 eV off (root mean square). Half of the valence offsets were within 0.38 eV, but 19 missed by over 1 eV, and the worst by 3.9 eV. Sorted afterwards, those with a face that is said to be made neutral by a partly filled plane, or with a warning of a field, did no better than predicting no change, and those with a gap of over 6 eV were about 1.2 eV off. The work and the dipole are unchecked. About a fifth of the library was added after this comparison: most of its magnets, ordered alloys and semimetals, every crystal of over 24 atoms, and those with Pr, Nd or a noble gas.", "properties": {"valence offset": {"bar": "missed, with a mean error in a change of 0.92 eV, against a bar of 0.35 and 1.76 for predicting no change", "least_change_taken_as_resolved": "0.95 eV"}, "conduction offset": {"bar": "missed, with a mean error in a change of 0.70 eV, against a bar of 0.35 and 1.42 for predicting no change", "least_change_taken_as_resolved": "0.95 eV"}}}, "known_limit": "Our DFT code often warns that a k-mesh, which is shifted off Γ, lacks the crystal's symmetry. For 107 bulk crystals with that warning, the HSE06 gaps were within 0.1 eV of VASP's. Its effect on the slabs is untested.", "warnings": ["Only those faces of La₂TiO₅ that have small cells were tried, so it may have one of lower energy.", "Nothing tests how far the two crystals would react in time, or whether this interface could be grown. Other faces, endings or oxygen contents can give very different values."], "caution": "Some of these results are doubtful; see the notes after them.", "substrate": {"formula": "La2TiO5", "space_group": "Pnma", "lattice_lengths_A": [10.996, 3.919, 11.378], "face": "(001)", "cells_in_the_ending": 1, "outer_planes_before_relaxing": "O, La at 0.3 Å, TiO₂ at 1.0 Å, O at 1.5 Å", "on_the_relaxed_bare_face": "each element's outermost atom lies at a depth of 0.0 Å for O, 0.2 Å for La and 0.9 Å for Ti", "hse06_gap_eV": 5.09, "r2scan_rvv10_gap_without_spin_orbit_coupling_eV": 3.82, "spin_orbit_coupling_included": true, "bare_ionisation_energy_eV": 6.05, "bare_electron_affinity_eV": 0.96}, "film": {"formula": "Ge", "space_group": "Fd-3m", "lattice_lengths_A": [5.658, 5.658, 5.658], "face": "(110)", "cells_in_the_ending": 1, "outer_planes_before_relaxing": "Ge₂, Ge₂ at 2.0 Å", "note": "The lattice lengths are the unstrained crystal's, and the bare levels the strained film's.", "hse06_gap_eV": 0.67, "r2scan_rvv10_gap_without_spin_orbit_coupling_eV": 0.44, "spin_orbit_coupling_included": true, "bare_ionisation_energy_eV": 4.57, "bare_electron_affinity_eV": 3.9}, "fit": "2 cells of Ge(110) on 1 of La₂TiO₅(001), with [1-10] along [010], in 43.1 Å² and 112 atoms; the film is strained by −2.0% and −2.8% in the plane and +1.9% along its normal", "values": {"valence_offset_eV": 3.45, "conduction_offset_eV": -0.97, "work_of_separation_J_per_m2": 1.39, "shortest_distance_across_A": 1.91, "interface_dipole_eV": 1.97, "alignment": "straddling (type I), with the lower conduction edge in Ge and the higher valence edge in Ge"}, "standard_errors": {}, "definitions": {"valence_offset_eV": "The film's valence edge less the substrate's.", "conduction_offset_eV": "The film's conduction edge less the substrate's.", "work_of_separation_J_per_m2": "The energy to part the interface into two relaxed slabs, with the film still strained.", "shortest_distance_across_A": "The shortest distance between an atom of the substrate and one of the film.", "interface_dipole_eV": "How far joining raises the film's levels against the substrate's, from where a common vacuum level puts them."}, "search": ["the learned potential PET-MAD, with D3's dispersion, relaxed 30 placings of 3 pairs of endings, and has a work of separation of 1.35 J/m² for this one", "La₂TiO₅ ends, before relaxing and in one cell of its face, in O, La at 0.3 Å, TiO₂ at 1.0 Å, O at 1.5 Å", "Ge ends, before relaxing and in one cell of its face, in Ge₂, Ge₂ at 2.0 Å", "the far face of Ge, away from the interface, is capped with hydrogen, which the count of atoms includes"], "other_endings": ["in the same DFT with La₂TiO₅ ending in O, La at 0.5 Å, O at 0.8 Å, TiO at 2.6 Å (the cut goes through a plane of TiO₂, and leaves it partly filled, with O), which ranks 0.51 J/m² behind: valence offset +4.50 eV, conduction offset +0.08 eV, dipole +3.42 eV and work of separation 0.98 J/m², with a bare ionisation energy of 5.66 eV for La₂TiO₅ and Ge–O nearest across (its joined cell's furthest atom, of O, moved 1.70 Å; less sure, for states deep in a bare slab's gap and a rearranged joined cell)", "in the same DFT with La₂TiO₅ ending in La, O at 0.3 Å, TiO₂ at 2.0 Å, O at 2.6 Å, which ranks 0.62 J/m² behind: valence offset +2.94 eV, conduction offset −1.48 eV, dipole +3.07 eV and work of separation 0.81 J/m², with a bare ionisation energy of 4.45 eV for La₂TiO₅ and Ge–O nearest across (its joined cell's furthest atom, of O, moved 2.33 Å; less sure, for next to no gap in the joined cell, states deep in a bare slab's gap and a rearranged joined cell)"], "bonding": "shortest distance across 1.91 Å (Ge–O, the film's atom first); contacts within 1.17 times their covalent radii and 0.7 Å of both atoms' shortest: Ge–O 4.6 per nm² at 1.91–1.93 Å, Ge–Ti 4.6 per nm² at 2.70–3.00 Å, Ge–La 7.0 per nm² at 3.49–3.80 Å", "structure": {"cell_A": [[3.919, 0.0, 0.0], [0.0, 10.996, 0.0], [0.0, 0.0, 57.6]], "symbols": "O La O O Ti O La O O La O Ti O O La O O La O O Ti O La O O La O Ti O O La O O La O O Ti O La O O La O Ti O O La O O La O O Ti O La O O La O Ti O O La O Ge Ge Ge Ge Ge Ge Ge Ge Ge Ge Ge Ge Ge Ge Ge Ge Ge Ge Ge Ge Ge Ge H H Ge Ge Ge Ge Ge Ge Ge Ge Ge Ge Ge Ge Ge Ge Ge Ge Ge Ge Ge Ge Ge Ge H H", "substrate_atoms": 64, "positions_from_the_learned_potential_A": [[2.94, 2.51, 6.51], [0.98, 3.83, 6.73], [2.94, 5.24, 7.37], [2.95, 8.78, 7.08], [0.97, 8.96, 7.5], [0.98, 10.55, 8.21], [2.94, 1.13, 8.41], [0.98, 2.5, 8.64], [0.98, 7.91, 8.94], [2.94, 6.41, 9.24], [0.98, 5.17, 10.03], [0.99, 3.42, 10.31], [2.94, 2.94, 10.33], [2.94, 10.93, 10.58], [0.98, 9.54, 11.0], [2.94, 8.01, 11.32], [0.98, 3.0, 12.1], [2.94, 1.49, 12.41], [0.98, 0.09, 12.87], [0.98, 8.11, 13.13], [2.94, 7.63, 13.16], [2.94, 5.91, 13.64], [0.98, 4.45, 14.15], [2.94, 3.09, 14.31], [2.94, 8.59, 14.79], [0.98, 9.94, 14.96], [2.94, 0.41, 15.46], [2.94, 2.13, 15.94], [0.98, 2.61, 15.98], [0.98, 5.59, 16.24], [2.94, 6.99, 16.7], [0.98, 8.5, 17.01], [2.94, 2.49, 17.79], [0.98, 4.0, 18.09], [2.94, 5.41, 18.56], [2.94, 8.38, 18.82], [0.98, 8.87, 18.85], [0.98, 10.59, 19.33], [2.94, 1.05, 19.84], [0.98, 2.41, 20.0], [0.98, 7.91, 20.48], [2.94, 6.55, 20.65], [0.98, 5.09, 21.15], [0.98, 3.37, 21.63], [2.94, 2.88, 21.67], [2.94, 10.9, 21.92], [0.98, 9.5, 22.39], [2.94, 7.99, 22.7], [0.98, 3.07, 23.5], [2.93, 1.48, 23.78], [0.98, 0.1, 24.15], [0.99, 8.15, 24.52], [2.9, 7.72, 24.56], [2.92, 6.1, 25.32], [0.97, 4.46, 25.53], [2.93, 3.26, 25.68], [2.96, 8.72, 26.17], [0.98, 10.17, 26.3], [2.93, 0.56, 26.22], [3.07, 2.11, 27.16], [0.95, 2.38, 27.18], [0.91, 5.64, 27.78], [2.96, 7.12, 27.9], [1.09, 8.48, 28.31], [2.14, 9.33, 49.89], [0.18, 10.72, 49.89], [0.18, 1.07, 47.86], [2.14, 2.48, 47.87], [2.14, 9.32, 45.83], [0.18, 10.73, 45.83], [0.18, 1.07, 43.79], [2.14, 7.98, 43.8], [2.14, 9.32, 41.76], [0.18, 10.73, 41.76], [0.18, 1.07, 39.72], [2.14, 2.48, 39.72], [2.14, 9.32, 37.68], [0.18, 10.73, 37.68], [0.18, 1.07, 35.64], [2.14, 7.98, 35.64], [2.18, 9.27, 33.59], [0.22, 10.68, 33.62], [0.14, 1.07, 31.65], [2.14, 2.48, 31.69], [1.57, 9.64, 29.72], [3.59, 0.15, 29.43], [2.14, 8.36, 51.09], [0.18, 0.69, 51.09], [2.14, 3.83, 49.89], [0.18, 5.22, 49.89], [0.18, 6.57, 47.86], [2.14, 7.98, 47.87], [2.14, 3.82, 45.83], [0.18, 5.23, 45.83], [0.18, 6.57, 43.79], [2.14, 2.48, 43.8], [2.14, 3.82, 41.76], [0.18, 5.23, 41.76], [0.18, 6.57, 39.72], [2.14, 7.98, 39.72], [2.14, 3.82, 37.68], [0.18, 5.23, 37.68], [0.18, 6.57, 35.64], [2.14, 2.48, 35.64], [2.09, 3.89, 33.64], [0.13, 5.3, 33.55], [0.22, 6.54, 31.4], [2.13, 8.01, 31.5], [2.63, 3.41, 29.51], [0.7, 4.86, 29.52], [2.14, 2.87, 51.09], [0.18, 6.19, 51.09]], "relaxed_positions_A": [[2.94, 2.51, 6.51], [0.98, 3.83, 6.73], [2.94, 5.24, 7.37], [2.95, 8.78, 7.08], [0.97, 8.96, 7.5], [0.98, 10.55, 8.21], [2.94, 1.13, 8.41], [0.98, 2.5, 8.64], [0.98, 7.91, 8.94], [2.94, 6.41, 9.24], [0.98, 5.17, 10.03], [0.99, 3.42, 10.31], [2.94, 2.94, 10.33], [2.94, 10.93, 10.58], [0.98, 9.54, 11.0], [2.94, 8.01, 11.32], [0.98, 3.0, 12.1], [2.94, 1.49, 12.41], [0.98, 0.09, 12.87], [0.98, 8.11, 13.13], [2.94, 7.63, 13.16], [2.94, 5.91, 13.64], [0.98, 4.45, 14.15], [2.94, 3.09, 14.31], [2.94, 8.59, 14.79], [0.98, 9.94, 14.96], [2.94, 0.41, 15.46], [2.94, 2.13, 15.94], [0.98, 2.61, 15.98], [0.98, 5.59, 16.24], [2.94, 6.99, 16.7], [0.98, 8.5, 17.01], [2.94, 2.49, 17.79], [0.98, 4.0, 18.09], [2.94, 5.41, 18.56], [2.94, 8.38, 18.82], [0.98, 8.87, 18.85], [0.98, 10.59, 19.33], [2.94, 1.05, 19.84], [0.98, 2.41, 20.0], [0.98, 7.91, 20.48], [2.94, 6.55, 20.65], [0.98, 5.09, 21.15], [0.98, 3.37, 21.63], [2.94, 2.88, 21.67], [2.94, 10.9, 21.92], [0.98, 9.5, 22.39], [2.94, 7.99, 22.7], [0.98, 3.08, 23.5], [2.93, 1.49, 23.8], [0.97, 0.1, 24.14], [0.99, 8.12, 24.52], [2.9, 7.7, 24.57], [2.92, 6.07, 25.35], [0.97, 4.45, 25.58], [2.93, 3.24, 25.7], [2.96, 8.71, 26.15], [0.98, 10.15, 26.29], [2.92, 0.55, 26.22], [3.07, 2.09, 27.18], [0.95, 2.37, 27.16], [0.89, 5.64, 27.82], [2.96, 7.13, 27.9], [1.1, 8.48, 28.29], [2.15, 9.33, 49.86], [0.19, 10.72, 49.85], [0.19, 1.07, 47.83], [2.15, 2.49, 47.83], [2.15, 9.32, 45.8], [0.19, 10.73, 45.79], [0.19, 1.07, 43.76], [2.15, 7.98, 43.76], [2.15, 9.32, 41.72], [0.19, 10.73, 41.72], [0.19, 1.07, 39.68], [2.15, 2.48, 39.68], [2.15, 9.32, 37.64], [0.19, 10.73, 37.64], [0.19, 1.07, 35.61], [2.15, 7.98, 35.61], [2.21, 9.3, 33.58], [0.25, 10.69, 33.59], [0.15, 1.06, 31.61], [2.16, 2.47, 31.67], [1.59, 9.65, 29.72], [3.61, 0.13, 29.38], [2.16, 8.37, 51.05], [0.2, 0.69, 51.05], [2.15, 3.83, 49.86], [0.19, 5.23, 49.85], [0.19, 6.57, 47.83], [2.15, 7.98, 47.83], [2.15, 3.82, 45.8], [0.19, 5.23, 45.79], [0.19, 6.57, 43.76], [2.15, 2.48, 43.76], [2.15, 3.82, 41.72], [0.19, 5.23, 41.72], [0.19, 6.57, 39.68], [2.15, 7.98, 39.68], [2.15, 3.82, 37.64], [0.19, 5.23, 37.64], [0.19, 6.57, 35.61], [2.15, 2.48, 35.61], [2.1, 3.88, 33.61], [0.14, 5.28, 33.53], [0.24, 6.55, 31.4], [2.14, 8.02, 31.5], [2.63, 3.43, 29.48], [0.7, 4.85, 29.56], [2.16, 2.87, 51.05], [0.2, 6.19, 51.05]], "largest_force_eV_per_A": 0.015}, "notes_on_the_results": {"warnings": ["Alone, the slab of Ge has states deep in its gap, as a face that isn't fully reconstructed does. Its bare levels, the dipole and the work may therefore be far from a real surface's, and so may the line-up where the crystals hardly bond."]}, "run_times": ["structure search with the learned potential PET-MAD and D3 (112 atoms): 267 s on 16 vCPUs (AMD EPYC).", "r²SCAN+rVV10 potentials and edges of a bulk crystal in our DFT code, 2 runs (2 to 32 atoms): 3 to 9 s each on 16 vCPUs (AMD EPYC).", "HSE06 band edges of a bulk crystal in our DFT code (32 atoms): 17 s on 60 vCPUs (AMD EPYC).", "HSE06 band edges of a bulk crystal in our DFT code (2 atoms): 4 s on 16 vCPUs (AMD EPYC).", "r²SCAN+rVV10 relaxation of a slab in our DFT code, 7 runs (48 to 112 atoms): 43 to 1,219 s each on 16 vCPUs (AMD EPYC, Intel Xeon).", "r²SCAN+rVV10 single point of a slab in our DFT code, 7 runs (48 to 112 atoms): 22 to 244 s each on 16 vCPUs (AMD EPYC, Intel Xeon).", "r²SCAN+rVV10 relaxation of a slab in our DFT code (112 atoms): 2,794 s on 16 vCPUs (Intel Xeon)."]}